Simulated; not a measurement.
{"property": "nucleation of a metal on a surface: a small cluster, flat against heaped", "metal": "Au", "atoms": 4, "substrate": "bare wurtzite ZnO(10-10)", "series": ["Au clusters on bare wurtzite ZnO(10-10), by the number of atoms", "Clusters of 4 atoms on bare wurtzite ZnO(10-10), by the metal", "Clusters of 4 Au atoms, by the substrate"], "slab": "The slab was cut from the bulk crystal, with 4 bilayers, of which the lowest 2 are held. Its back is bare and relaxed. Its cell has 128 atoms.", "method": "Plane-wave PAW DFT, with a dipole correction, a 2×2 k-mesh shifted off Γ and 0.03 eV of Gaussian smearing, from which the energies are extrapolated to none. r²SCAN+rVV10 (cutoff 570 eV) chose the structures. PBEsol (510 eV) and rev-vdW-DF2 (510 eV) relaxed those again wherever they give a value, with no wider search. All are on r²SCAN+rVV10's lattice. HSE06+D3(BJ) (510 eV) gives single points on r²SCAN+rVV10's structures. In the DFT code each final energy had a search for lower electronic states with collinear spins, which doesn't try every magnetic order. There is no spin–orbit, zero-point or thermal term, and no vibrations were calculated. The free atom is in each method's lowest state, which needn't be the real atom's.", "search": "The learned potentials PET-MAD-S v1.6.0 and PET-OMat-S v1.0.0 (with D3) and a third one relaxed 490 random, grown and altered starts, and any that split or came within 4.3 Å of its periodic image was dropped. r²SCAN+rVV10 at 450 eV on a 1×1 k-mesh shifted off Γ began to relax 19 of their low structures, and went on with 7, of which 3 had the full settings. A potential also chose some of the relaxations' steps, but every structure here ends on DFT's own forces (at most 0.06 eV/Å, or 0.08 in the other relaxed methods).", "definitions": "A cluster is heaped if an atom sits on top of others, or stands over 1.2 Å above one and clearly further from the slab, so an upright one counts. Any other is called flat, and can be tilted, puckered or even three-dimensional. Either may be a saddle. One under which a bond of the slab has parted counts apart, as reacted. Reactions, alloying and defects weren't searched for. But for their difference, the energies are of the lower of flat and heaped, and a positive binding is a gain.", "known_errors": "This method missed our own marks against measurements. In r²SCAN+rVV10, dimers' binding on metals had a median error of 47% (0.09 eV; always guessing the measured median gives 34%), too strong in 6 of 14, with the right sign in 10 of 11 changes over 0.1 eV. Lone atoms' binding, nearly all on metals, had a median error of 26% (0.53 eV; always guessing the measured median gives 15%), too strong in 21 of 26, with the right sign in 48 of 62 changes over 0.1 eV. Whether the flat cluster of six is the lower gave the observed wetting in 50 of 59 pairs, and wrongly said 'wets' in 9 and 'does not wet' in 0, while guessing that metals alone are wetted gets 50. No nitride, silica or passivated face was among these. A search of twice the effort from another seed, on 25 random pairs of this sort, ended over 0.1 eV lower for 8 of 129 structures and as much higher for 1 (by at most 1.2 eV, or 11% of that one's binding against free atoms). It found 6 forms that the first hadn't, and missed 3. With a denser mesh (and a metal one layer thicker) or a wider sheet, the binding per atom of 12 clusters of four against free atoms moved by at most 0.09 eV (2%). Heaped less flat moved by at most 0.11 eV (10% of its mean size), but for one case whose new search missed the lowest heap, by 2.0 eV.", "doubts": ["Some of these results are doubtful; see the notes after them."], "energies_eV": {"heaped less flat, for the whole cluster (positive if flat is lower)": {"r²SCAN+rVV10": 0.24, "PBEsol": 0.12, "rev-vdW-DF2": 0.08, "HSE06+D3(BJ)": 0.13}, "binding per atom, against lone adatoms": {"r²SCAN+rVV10": 1.03, "PBEsol": 1.15, "rev-vdW-DF2": 0.99, "HSE06+D3(BJ)": 1.04}, "binding of the last atom, against a lone adatom": {"r²SCAN+rVV10": 1.83, "PBEsol": 2.09, "rev-vdW-DF2": 1.76}, "energy per atom over the bulk metal": {"r²SCAN+rVV10": 1.02, "PBEsol": 1.05, "rev-vdW-DF2": 0.9}, "binding per atom, against free atoms": {"r²SCAN+rVV10": 2.79, "PBEsol": 2.68, "rev-vdW-DF2": 2.47, "HSE06+D3(BJ)": 2.46}, "binding against two clusters, of 2 and 2 atoms": {"r²SCAN+rVV10": 0.58, "PBEsol": 0.63, "rev-vdW-DF2": 0.47, "HSE06+D3(BJ)": 0.52}}, "agreement_on_the_sign": {"heaped less flat, for the whole cluster (positive if flat is lower)": "all 4 methods agree", "binding per atom, against lone adatoms": "all 4 methods agree"}, "structures_in_r²SCAN+rVV10": {"surface_cell_ang": [[12.9, 0.0], [0.0, 10.39]], "flat": {"shape": "planar", "raised_atoms": 0, "distances_between_neighbours_ang": [2.54, 2.61, 2.64, 2.79], "each_atom's_nearest_in_the_slab_ang": ["O 2.32, Zn 2.60", "Zn 2.55", "O 2.18", "Zn 2.59, O 2.59"], "heights_over_the_clean_slab's_highest_atom_but_H_ang": [1.65, 2.29, 1.58, 2.02], "largest_move_of_a_slab_atom_but_H_ang": 0.44, "bader_charge_e": -0.02, "atoms'_Hirshfeld_moments_muB": [0.0, 0.0, 0.0, 0.0], "moment_of_the_cell_muB": 0.0, "highest_filled_and_lowest_empty_level_on_the_mesh_from_the_vacuum_eV": [-5.76, -4.2], "binding_within_the_cluster_lifted_off_and_frozen_eV": 6.53, "binding_of_that_frozen_cluster_to_the_slab_eV": 4.65, "distance_to_its_periodic_image_ang": 7.9, "atoms_from_its_middle_ang": ["Au -2.82 -0.94 -0.24", "Au -0.60 0.11 0.41", "Au 1.92 -0.85 -0.30", "Au 1.50 1.68 0.13"], "nearest_slab_atoms_ang": ["O 2.66 -2.27 -1.79", "O -3.77 -2.31 -1.85", "Zn -0.51 1.01 -1.98", "Zn 2.67 0.99 -2.07", "O 2.68 2.90 -1.83", "Zn -3.63 0.92 -1.86", "Zn -2.11 -1.66 -2.77", "Zn 1.01 -1.64 -2.82", "O 1.07 0.31 -2.96", "O -2.08 0.29 -2.93", "O -0.50 2.91 -1.92", "O -0.52 -2.40 -1.97"]}, "heaped": {"shape": "planar", "raised_atoms": 1, "distances_between_neighbours_ang": [2.51, 2.55, 2.73, 2.74], "each_atom's_nearest_in_the_slab_ang": ["O 4.47", "O 2.06", "Zn 2.70", "O 2.18, Zn 2.50"], "heights_over_the_clean_slab's_highest_atom_but_H_ang": [4.06, 1.55, 2.78, 1.62], "largest_move_of_a_slab_atom_but_H_ang": 0.5, "bader_charge_e": -0.11, "atoms'_Hirshfeld_moments_muB": [0.0, 0.0, 0.0, 0.0], "moment_of_the_cell_muB": 0.0, "highest_filled_and_lowest_empty_level_on_the_mesh_from_the_vacuum_eV": [-5.95, -4.18], "binding_within_the_cluster_lifted_off_and_frozen_eV": 6.6, "binding_of_that_frozen_cluster_to_the_slab_eV": 4.33, "distance_to_its_periodic_image_ang": 5.7, "atoms_from_its_middle_ang": ["Au -0.01 1.76 1.56", "Au 0.01 1.81 -0.95", "Au -0.01 -0.65 0.27", "Au 0.01 -2.92 -0.88"], "nearest_slab_atoms_ang": ["O 0.01 0.97 -2.84", "O 0.01 -4.46 -2.42", "Zn 0.01 -0.94 -2.41", "Zn 0.01 4.01 -2.48", "Zn -1.57 -3.65 -3.31", "Zn 1.59 -3.65 -3.31", "Zn -1.73 1.57 -3.50", "Zn 1.76 1.57 -3.50", "O -1.54 -1.67 -3.46", "O 1.56 -1.67 -3.46"]}}, "states_in_HSE06+D3(BJ)": {"flat": {"moment_of_the_cell_muB": 0.0, "highest_filled_and_lowest_empty_level_on_the_mesh_from_the_vacuum_eV": [-5.89, -3.69]}, "heaped": {"moment_of_the_cell_muB": 0.0, "highest_filled_and_lowest_empty_level_on_the_mesh_from_the_vacuum_eV": [-6.34, -3.72]}, "clean slab": {"band_edges_from_the_vacuum_on_a_2x2_mesh_through_Gamma_eV": [-6.7, -4.17]}, "D3's_part_of_heaped_less_flat_which_can_jump_with_coordination_eV": 0.29}, "lone_adatom": {"binding_against_the_free_atom_eV": {"r²SCAN+rVV10": 1.76, "PBEsol": 1.53, "rev-vdW-DF2": 1.47, "HSE06+D3(BJ)": 1.41}, "in_r²SCAN+rVV10": {"each_atom's_nearest_in_the_slab_ang": ["O 2.19"], "heights_over_the_clean_slab's_highest_atom_but_H_ang": [1.65], "largest_move_of_a_slab_atom_but_H_ang": 0.37, "bader_charge_e": -0.04, "atoms'_Hirshfeld_moments_muB": [0.6], "moment_of_the_cell_muB": 1.0, "highest_filled_and_lowest_empty_level_on_the_mesh_from_the_vacuum_eV": [-5.7, -4.54]}}, "free_atom's_unpaired_electrons": {"r²SCAN+rVV10": 1.0, "PBEsol": 1.0, "rev-vdW-DF2": 1.0, "HSE06+D3(BJ)": 1.0}, "bulk_metal_cohesive_energy_eV": {"r²SCAN+rVV10": 3.82, "PBEsol": 3.73, "rev-vdW-DF2": 3.37}, "clean_slab_in_r²SCAN+rVV10": {"band_edges_from_the_vacuum_on_a_2x2_mesh_through_Gamma_eV": [-5.91, -4.65]}, "other_runs": "Those of the lone adatom, the clean slab and the other references are in this pair's record of two atoms, and each smaller cluster's in its own.", "notes_on_the_results": {"doubts": ["With 4 Au a learned potential gave a lower structure that came too near its periodic image, such as an endless chain, so a larger cell may hold a lower and longer shape."]}, "run_times": ["relaxations with a learned potential, and not DFT, 5 runs (132 atoms): 1 to 18 s each on one shared H100.", "search for a cluster's structures on the learned potential PET-MAD-S v1.6.0 (132 atoms): 742 s on 8 vCPUs (AMD EPYC).", "search for a cluster's structures on the learned potential PET-OMat-S v1.0.0 (132 atoms): 506 s on 8 vCPUs (AMD EPYC).", "r²SCAN+rVV10 points of a first look at a cluster, in the DFT code, 11 runs (132 atoms): 136 to 503 s each on 8 vCPUs (AMD EPYC, AMD EPYC 9755, Intel Xeon).", "r²SCAN+rVV10 points of a first look at a cluster (first steps chosen on PET-MAD-S v1.6.0, corrected to them), in the DFT code, 3 runs (132 atoms): 187 to 387 s each on 8 vCPUs (AMD EPYC, Intel Xeon).", "r²SCAN+rVV10 points of a first look at a cluster (first steps chosen on PET-OMat-S v1.0.0, corrected to them), in the DFT code, 5 runs (132 atoms): 157 to 232 s each on 8 vCPUs (AMD EPYC, AMD EPYC 9755).", "r²SCAN+rVV10 points that relax a cluster (first steps chosen on PET-OMat-S v1.0.0, corrected to them), in the DFT code, 2 runs (132 atoms): 62 to 168 s each on 8 vCPUs (AMD EPYC 9755, Intel Xeon).", "r²SCAN+rVV10 points that relax a cluster, in the DFT code, 2 runs (132 atoms): 77 to 78 s each on 8 vCPUs (Intel Xeon).", "r²SCAN+rVV10 points that relax a cluster (first steps chosen on PET-MAD-S v1.6.0, corrected to them), in the DFT code, 2 runs (132 atoms): 71 to 244 s each on 8 vCPUs (AMD EPYC 9755, Intel Xeon).", "r²SCAN+rVV10 points that relax a cluster, with the search for lower states (first steps chosen on PET-OMat-S v1.0.0, corrected to them), in the DFT code (132 atoms): 373 s on 16 vCPUs (AMD EPYC).", "r²SCAN+rVV10 points that relax a cluster, with the search for lower states (first steps chosen on PET-MAD-S v1.6.0, corrected to them), in the DFT code, 2 runs (132 atoms): 699 to 711 s each on 16 vCPUs (AMD EPYC 9755).", "PBEsol points that relax a cluster, with the search for lower states (first steps chosen on PET-OMat-S v1.0.0, corrected to them), in the DFT code (132 atoms): 309 s on 16 vCPUs (Intel Xeon).", "rev-vdW-DF2 points that relax a cluster, with the search for lower states (first steps chosen on PET-OMat-S v1.0.0, corrected to them), in the DFT code (132 atoms): 195 s on 16 vCPUs (AMD EPYC).", "HSE06+D3(BJ) single point of a cluster on its slab, with the search for lower states, in the DFT code, 2 runs (132 atoms): 2,148 to 2,652 s each on 32 vCPUs (AMD EPYC, AMD EPYC 9755).", "r²SCAN+rVV10 single points of a cluster lifted off its slab, with the search for lower states, in the DFT code, 2 runs (4 atoms): 78 to 156 s each on 8 vCPUs (AMD EPYC, AMD EPYC 9755).", "PBEsol points that relax a cluster, with the search for lower states (first steps chosen on PET-MAD-S v1.6.0, corrected to them), in the DFT code (132 atoms): 266 s on 16 vCPUs (AMD EPYC 9755).", "rev-vdW-DF2 points that relax a cluster, with the search for lower states (first steps chosen on PET-MAD-S v1.6.0, corrected to them), in the DFT code (132 atoms): 232 s on 16 vCPUs (AMD EPYC)."]}